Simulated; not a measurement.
{"material": "Fm-3m CaTe(100) on Fm-3m PbSe(100)", "family": "junctions of semiconductors and insulators", "design": {"substrate": "PbSe", "film": "CaTe", "fit": 1}, "method": "One abrupt interface between two stoichiometric slabs in vacuum, at 0 K, with the film strained to the substrate. The bulk runs that line the slabs up are on that build too, but HSE06's edges are from an earlier one, and keep the places that they have there against the middle of r²SCAN+rVV10's gap. Indices are on the axes of each space group's standard setting. Each crystal was relaxed beforehand in r²SCAN+rVV10 in VASP. The learned potential PET-MAD ranked its faces and endings, and with D3 chose the arrangement, and but for magnetic metals and some other magnets set the film's thinning and inner displacements and each slab's far face, which DFT holds as they are. On earlier builds of our DFT code (PAW, 480 eV, dipole correction), r²SCAN+rVV10 first relaxed up to 6 Å on each side of the interface, and the same atoms of each slab alone, for up to three pairs of endings. The values are those of the pair with the highest work of separation less the cost of its two cuts, which is the potential's less what the bare slabs gain in DFT. Band edges are those of the unstrained bulk crystals in HSE06, plus any spin–orbit shift, lined up by the atoms' potentials in each slab's middle, and followed to the interface along any field there. The spin–orbit shifts of PbSe are HSE06's own, on that build. They're how far the whole zone's edges move, against the mean potential, when the coupling is turned on. The spin–orbit shifts of CaTe are from r²SCAN in VASP.", "check_against_measurements": {"summary": "The valence offsets were compared with published measurements on 103 pairs, whatever face was measured, and the conduction offsets on 40, many of them derived from measured gaps. They were 0.91 and 0.93 eV off (root mean square). Half of the valence offsets were within 0.38 eV, but 19 missed by over 1 eV, and the worst by 3.9 eV. Sorted afterwards, those with a face that is said to be made neutral by a partly filled plane, or with a warning of a field, did no better than predicting no change, and those with a gap of over 6 eV were about 1.2 eV off. The work and the dipole are unchecked. About a fifth of the library was added after this comparison: most of its magnets, ordered alloys and semimetals, every crystal of over 24 atoms, and those with Pr, Nd or a noble gas.", "properties": {"valence offset": {"bar": "missed, with a mean error in a change of 0.92 eV, against a bar of 0.35 and 1.76 for predicting no change", "least_change_taken_as_resolved": "0.95 eV"}, "conduction offset": {"bar": "missed, with a mean error in a change of 0.70 eV, against a bar of 0.35 and 1.42 for predicting no change", "least_change_taken_as_resolved": "0.95 eV"}}}, "known_limit": "Our DFT code often warns that a k-mesh, which is shifted off Γ, lacks the crystal's symmetry. For 107 bulk crystals with that warning, the HSE06 gaps were within 0.1 eV of VASP's. Its effect on the slabs is untested.", "warnings": ["Nothing tests how far the two crystals would react in time, or whether this interface could be grown. Other faces, endings or oxygen contents can give very different values."], "caution": "Some of these results are doubtful; see the notes after them.", "substrate": {"formula": "PbSe", "space_group": "Fm-3m", "lattice_lengths_A": [6.145, 6.145, 6.145], "face": "(100)", "cells_in_the_ending": 1, "outer_planes_before_relaxing": "PbSe, PbSe at 3.1 Å", "on_the_relaxed_bare_face": "each element's outermost atom lies at a depth of 0.0 Å for Se and 0.0 Å for Pb", "hse06_gap_eV": 0.15, "r2scan_rvv10_gap_without_spin_orbit_coupling_eV": 0.57, "spin_orbit_coupling_included": true, "bare_ionisation_energy_eV": 4.51, "bare_electron_affinity_eV": 4.35}, "film": {"formula": "CaTe", "space_group": "Fm-3m", "lattice_lengths_A": [6.36, 6.36, 6.36], "face": "(100)", "cells_in_the_ending": 1, "outer_planes_before_relaxing": "CaTe, CaTe at 3.2 Å", "on_the_relaxed_bare_face": "each element's outermost atom lies at a depth of 0.0 Å for Te and 0.2 Å for Ca", "note": "The lattice lengths are the unstrained crystal's, and the bare levels the strained film's.", "hse06_gap_eV": 2.02, "r2scan_rvv10_gap_without_spin_orbit_coupling_eV": 1.9, "spin_orbit_coupling_included": true, "bare_ionisation_energy_eV": 4.63, "bare_electron_affinity_eV": 2.61}, "fit": "1 cell of CaTe(100) on 1 of PbSe(100), with [01-1] along [011], in 18.9 Å² and 28 atoms; the film is strained by −3.4% and −3.4% in the plane and +1.2% along its normal", "values": {"valence_offset_eV": -0.21, "conduction_offset_eV": 1.66, "work_of_separation_J_per_m2": 0.83, "shortest_distance_across_A": 3.0, "interface_dipole_eV": -0.09, "alignment": "straddling (type I), with the lower conduction edge in PbSe and the higher valence edge in PbSe"}, "standard_errors": {}, "definitions": {"valence_offset_eV": "The film's valence edge less the substrate's.", "conduction_offset_eV": "The film's conduction edge less the substrate's.", "work_of_separation_J_per_m2": "The energy to part the interface into two relaxed slabs, with the film still strained.", "shortest_distance_across_A": "The shortest distance between an atom of the substrate and one of the film.", "interface_dipole_eV": "How far joining raises the film's levels against the substrate's, from where a common vacuum level puts them."}, "search": ["the learned potential PET-MAD, with D3's dispersion, relaxed 32 placings, and has a work of separation of 0.82 J/m² for this one", "PbSe ends, before relaxing and in one cell of its face, in PbSe, PbSe at 3.1 Å", "CaTe ends, before relaxing and in one cell of its face, in CaTe, CaTe at 3.2 Å"], "other_endings": [], "bonding": "shortest distance across 3.00 Å (Ca–Se, the film's atom first); contacts within 1.17 times their covalent radii and 0.7 Å of both atoms' shortest: Ca–Se 5.3 per nm² at 3.00 Å, Te–Pb 5.3 per nm² at 3.20 Å", "structure": {"cell_A": [[4.345, 0.0, 0.0], [0.0, 4.345, 0.0], [0.0, 0.0, 53.76]], "symbols": "Pb Se Pb Se Pb Se Pb Se Pb Se Pb Se Pb Se Pb Se Ca Te Ca Te Ca Te Ca Te Ca Te Ca Te", "substrate_atoms": 16, "positions_from_the_learned_potential_A": [[2.17, 2.17, 6.54], [4.34, 4.34, 6.52], [4.34, 4.34, 9.42], [2.17, 2.17, 9.43], [2.17, 2.17, 12.63], [0.0, 0.0, 12.63], [0.0, 0.0, 15.7], [2.17, 2.17, 15.7], [2.17, 2.17, 18.77], [0.0, 0.0, 18.77], [0.0, 0.0, 21.84], [2.17, 2.17, 21.84], [2.18, 2.17, 24.92], [4.34, 4.34, 24.9], [4.34, 4.33, 27.97], [2.17, 2.15, 28.05], [4.34, 4.32, 47.05], [2.17, 2.15, 47.24], [2.17, 2.14, 44.0], [4.34, 4.32, 43.93], [4.34, 4.32, 40.75], [2.17, 2.15, 40.75], [2.17, 2.15, 37.54], [4.34, 4.32, 37.54], [0.0, 4.32, 34.37], [2.17, 2.15, 34.31], [2.17, 2.15, 31.04], [4.34, 4.32, 31.17]], "relaxed_positions_A": [[2.17, 2.17, 6.54], [4.34, 4.34, 6.52], [4.34, 4.34, 9.42], [2.17, 2.17, 9.43], [2.17, 2.17, 12.63], [0.0, 0.0, 12.63], [0.0, 0.0, 15.7], [2.17, 2.17, 15.7], [2.17, 2.17, 18.77], [0.0, 0.0, 18.77], [0.0, 0.0, 21.84], [2.17, 2.17, 21.84], [2.17, 2.17, 24.91], [4.34, 4.34, 24.89], [4.35, 4.34, 27.94], [2.17, 2.16, 28.04], [4.34, 4.32, 47.05], [2.17, 2.15, 47.24], [2.17, 2.15, 44.0], [4.34, 4.32, 43.93], [4.34, 4.32, 40.75], [2.17, 2.15, 40.75], [2.17, 2.15, 37.53], [4.34, 4.32, 37.53], [-0.0, 4.32, 34.35], [2.17, 2.15, 34.31], [2.17, 2.16, 31.04], [4.34, 4.33, 31.15]], "largest_force_eV_per_A": 0.006}, "notes_on_the_results": {"warnings": ["Spin–orbit coupling may close or invert PbSe's gap, so its edges may be out by a few tenths of an eV.", "In the slab of CaTe, the elements' potentials have shifted from the bulk's by amounts that differ by 0.28 eV, and their mean places its edges.", "The comparison with measurements had no search of the whole zone, and took every spin–orbit shift from r²SCAN, so it doesn't test how the edges of PbSe are found here."]}, "run_times": ["structure search with the learned potential PET-MAD and D3 (28 atoms): 64 s on 16 vCPUs (AMD EPYC).", "r²SCAN+rVV10 potentials and edges of a bulk crystal in our DFT code, 2 runs (2 atoms): 4 s each on 16 vCPUs (AMD EPYC).", "HSE06 band edges of a bulk crystal in our DFT code, 2 runs (2 atoms): 4 to 6 s each on 16 vCPUs (AMD EPYC).", "r²SCAN+rVV10 relaxation of a slab in our DFT code, 3 runs (12 to 28 atoms): 16 to 42 s each on 16 vCPUs (AMD EPYC, Intel Xeon).", "r²SCAN+rVV10 single point of a slab in our DFT code, 3 runs (12 to 28 atoms): 6 to 28 s each on 16 vCPUs (AMD EPYC).", "r²SCAN+rVV10 single point of a slab in our DFT code, 6 runs (12 to 28 atoms): 13 to 114 s each on 8 vCPUs (AMD EPYC, Intel Xeon).", "potentials and band edges of a bulk crystal in our DFT code, in r²SCAN+rVV10, 2 runs (2 atoms): 12 s each on 16 vCPUs (Intel Xeon).", "r²SCAN+rVV10 relaxation of a slab in our DFT code, 3 runs (12 to 28 atoms): 23 to 61 s each on 8 vCPUs (AMD EPYC, Intel Xeon).", "HSE06 band edges of PbSe, at listed points and over the zone, in our DFT code (2 atoms): 9 s on 16 vCPUs (Intel Xeon).", "HSE06 band edges of PbSe over the zone, without and with spin–orbit coupling, each started from r²SCAN, in our DFT code (2 atoms): 41 s on 16 vCPUs (Intel Xeon).", "HSE06 band edges of CaTe, at listed points and over the zone, in our DFT code (2 atoms): 8 s on 16 vCPUs (AMD EPYC)."]}